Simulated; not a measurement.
{"property": "nucleation of a metal on a surface: a small cluster, flat against heaped", "metal": "Ti", "atoms": 6, "substrate": "bare β-Mo₂N(001)", "series": ["Ti clusters on bare β-Mo₂N(001), by the number of atoms", "Clusters of 6 atoms on bare β-Mo₂N(001), by the metal", "Clusters of 6 Ti atoms, by the substrate"], "slab": "The slab was cut from the bulk crystal, with 4 atomic layers. The lowest 2 are held at the bulk's places. Its cell has 96 atoms. In r²SCAN+rVV10 this slab is slightly lower with weak magnetic moments, which may be an artefact of the functional.", "method": "Plane-wave PAW DFT, with a dipole correction, a 3×3 k-mesh and 0.15 eV of Gaussian smearing, from which the energies are extrapolated to none. PBEsol (cutoff 510 eV) chose the structures. r²SCAN+rVV10 (510 eV) and RPBE (510 eV) relaxed those again wherever they give a value, with no wider search. All are on r²SCAN+rVV10's lattice. In the DFT code each final energy had a search for lower electronic states with collinear spins, which doesn't try every magnetic order. There is no spin–orbit, zero-point or thermal term, and no vibrations were calculated. The free atom is in each method's lowest state, which needn't be the real atom's.", "search": "The learned potentials PET-MAD-S v1.6.0 and PET-OMat-S v1.0.0 (with D3) and a third one relaxed 490 random, grown and altered starts, and any that split or came within 4.3 Å of its periodic image was dropped. PBEsol at 450 eV on a 2×2 k-mesh shifted off Γ began to relax 26 of their low structures, and went on with 9, of which 4 had the full settings. A potential also chose some of the relaxations' steps, but every structure here ends on DFT's own forces (at most 0.06 eV/Å, or 0.08 in the other relaxed methods). In r²SCAN+rVV10 and RPBE the lone adatom is a lower one, at another site or spin than the one that is printed, from a separate search for its diffusion in the same cell. The clusters had no such search, so that is left out of the agreement on the binding's sign.", "definitions": "A cluster is heaped if an atom sits on top of others, or stands over 1.2 Å above one and clearly further from the slab, so an upright one counts. Any other is called flat, and can be tilted, puckered or even three-dimensional. Either may be a saddle. One under which a bond of the slab has parted counts apart, as reacted. Reactions, alloying and defects weren't searched for. But for their difference, the energies are of the lower of flat and heaped, and a positive binding is a gain.", "known_errors": "This method missed our own marks against measurements. In r²SCAN+rVV10, dimers' binding on metals had a median error of 47% (0.09 eV; always guessing the measured median gives 34%), too strong in 6 of 14, with the right sign in 10 of 11 changes over 0.1 eV. Lone atoms' binding, nearly all on metals, had a median error of 26% (0.53 eV; always guessing the measured median gives 15%), too strong in 21 of 26, with the right sign in 48 of 62 changes over 0.1 eV. Whether the flat cluster of six is the lower gave the observed wetting in 50 of 59 pairs, and wrongly said 'wets' in 9 and 'does not wet' in 0, while guessing that metals alone are wetted gets 50. No nitride, silica or passivated face was among these. A search of twice the effort from another seed, on 25 random pairs of this sort, ended over 0.1 eV lower for 8 of 129 structures and as much higher for 1 (by at most 1.2 eV, or 11% of that one's binding against free atoms). It found 6 forms that the first hadn't, and missed 3. With a denser mesh (and a metal one layer thicker) or a wider sheet, the binding per atom of 12 clusters of four against free atoms moved by at most 0.09 eV (2%). Heaped less flat moved by at most 0.11 eV (10% of its mean size), but for one case whose new search missed the lowest heap, by 2.0 eV.", "doubts": ["Some of these results are doubtful; see the notes after them."], "energies_eV": {"heaped less flat, for the whole cluster (positive if flat is lower)": {"PBEsol": 0.93, "r²SCAN+rVV10": 1.13, "RPBE": 0.77}, "binding per atom, against lone adatoms": {"PBEsol": 0.59, "r²SCAN+rVV10": 0.62, "RPBE": 0.64}, "binding of the last atom, against a lone adatom": {"PBEsol": 0.86, "r²SCAN+rVV10": 1.03, "RPBE": 0.94}, "energy per atom over the bulk metal": {"PBEsol": 0.1, "r²SCAN+rVV10": 0.03, "RPBE": 0.28}, "binding per atom, against free atoms": {"PBEsol": 5.73, "r²SCAN+rVV10": 4.85, "RPBE": 4.53}, "binding against two clusters, of 4 and 2 atoms": {"PBEsol": 0.85, "r²SCAN+rVV10": 1.08, "RPBE": 0.98}, "binding against two clusters, of 3 and 3 atoms": {"PBEsol": 1.38, "r²SCAN+rVV10": 1.36, "RPBE": 1.32}}, "agreement_on_the_sign": {"heaped less flat, for the whole cluster (positive if flat is lower)": "all 3 methods agree"}, "reacted_over_the_lowest_intact_in_PBEsol_eV": -1.52, "structures_in_PBEsol": {"surface_cell_ang": [[12.01, 0.0], [0.0, 12.01]], "flat": {"shape": "planar", "raised_atoms": 0, "distances_between_neighbours_ang": [2.68, 2.75, 2.79, 2.82, 2.89, 2.97, 3.03, 3.19], "each_atom's_nearest_in_the_slab_ang": ["Mo 2.56, Mo 2.60, Mo 2.77, Mo 2.92", "N 1.99", "Mo 2.47, Mo 2.60, Mo 2.70, Mo 2.78", "Mo 2.55, Mo 2.64, Mo 2.68, Mo 2.90", "N 2.01", "N 1.91"], "heights_over_the_clean_slab's_highest_atom_but_H_ang": [1.41, 1.63, 1.33, 1.37, 1.67, 1.58], "largest_move_of_a_slab_atom_but_H_ang": 0.33, "bader_charge_e": 3.82, "atoms'_Hirshfeld_moments_muB": [0.1, 0.1, 0.2, 0.0, 0.0, 0.2], "moment_of_the_cell_muB": 0.6, "work_function_eV": 3.46, "binding_within_the_cluster_lifted_off_and_frozen_eV": 12.68, "binding_of_that_frozen_cluster_to_the_slab_eV": 21.69, "distance_to_its_periodic_image_ang": 6.1, "atoms_from_its_middle_ang": ["Ti -0.17 -1.56 -0.09", "Ti 0.42 1.16 0.13", "Ti -2.75 1.31 -0.17", "Ti 3.20 1.59 -0.13", "Ti 2.50 -0.97 0.17", "Ti -3.20 -1.53 0.08"], "nearest_slab_atoms_ang": ["N -3.00 -1.66 -1.82", "N 0.08 1.50 -1.80", "N 3.14 -1.68 -1.59", "Mo 1.56 -0.04 -1.88", "Mo -1.44 -0.08 -1.74", "Mo 4.58 2.94 -1.81", "Mo -1.46 2.91 -1.77", "Mo -1.47 -3.07 -1.76", "Mo 1.65 3.00 -1.75", "Mo -4.45 -0.06 -1.74", "Mo 4.58 -0.03 -1.75", "Mo 1.44 -3.08 -1.74", "Mo -4.38 2.89 -1.77", "Mo -4.59 -3.16 -1.76", "N 6.08 1.47 -1.56", "N 3.08 4.52 -1.48", "Mo -2.94 1.44 -3.56"]}, "heaped": {"shape": "three-dimensional", "raised_atoms": 1, "distances_between_neighbours_ang": [2.43, 2.45, 2.51, 2.52, 2.75, 3.03, 3.05, 3.13, 3.19, 3.46], "each_atom's_nearest_in_the_slab_ang": ["Mo 2.65, Mo 2.67, Mo 2.71, Mo 2.75", "Mo 2.62, Mo 2.63, Mo 2.65, Mo 2.83", "N 1.97", "N 1.95", "Mo 2.85", "N 1.96"], "heights_over_the_clean_slab's_highest_atom_but_H_ang": [1.41, 1.37, 1.64, 1.64, 2.67, 1.62], "largest_move_of_a_slab_atom_but_H_ang": 0.33, "bader_charge_e": 3.21, "atoms'_Hirshfeld_moments_muB": [0.0, 0.0, 0.0, 0.0, 0.0, 0.0], "moment_of_the_cell_muB": 0.0, "work_function_eV": 3.48, "binding_within_the_cluster_lifted_off_and_frozen_eV": 14.95, "binding_of_that_frozen_cluster_to_the_slab_eV": 18.48, "distance_to_its_periodic_image_ang": 6.3, "atoms_from_its_middle_ang": ["Ti 1.64 -2.13 -0.31", "Ti -1.46 0.78 -0.36", "Ti 1.72 0.91 -0.09", "Ti -1.38 -2.34 -0.08", "Ti 0.16 -0.64 0.95", "Ti -0.68 3.41 -0.11"], "nearest_slab_atoms_ang": ["N -1.44 -2.19 -2.03", "N -1.48 3.97 -1.81", "N 1.65 0.90 -2.06", "Mo 0.14 2.35 -2.08", "Mo -2.89 2.28 -1.96", "Mo 0.12 -0.65 -1.90", "Mo -2.90 -0.68 -2.03", "Mo 3.09 -3.60 -2.00", "Mo 3.13 -0.64 -2.02", "Mo 0.11 -3.67 -2.00", "Mo 3.20 2.45 -1.99", "Mo -2.97 -3.76 -1.99", "Mo 0.19 5.40 -1.99", "N -4.47 0.87 -1.73", "N 1.68 -5.18 -1.74", "N 4.68 -2.17 -1.78"]}, "reacted": {"shape": "planar", "distances_between_neighbours_ang": [2.79, 2.79, 2.81, 2.83, 2.97, 3.19], "each_atom's_nearest_in_the_slab_ang": ["N 2.03", "N 2.08", "N 1.93, N 2.07", "Mo 2.54, Mo 2.55, Mo 2.62, Mo 2.63", "N 2.01", "Mo 2.52, Mo 2.53, Mo 2.63, Mo 2.65"], "heights_over_the_clean_slab's_highest_atom_but_H_ang": [1.39, 1.24, 1.61, 1.21, 1.34, 1.13], "slab_bonds_parted": {"Mo–N": 4}, "largest_move_of_a_slab_atom_but_H_ang": 2.73, "bader_charge_e": 5.17, "atoms'_Hirshfeld_moments_muB": [0.0, 0.0, 0.0, 0.0, 0.0, 0.0], "moment_of_the_cell_muB": 0.0, "work_function_eV": 3.3, "distance_to_its_periodic_image_ang": 6.1, "atoms_from_its_middle_ang": ["Ti -0.84 0.92 0.07", "Ti 1.99 0.93 -0.08", "Ti -0.91 -1.86 0.29", "Ti -4.07 -2.02 -0.11", "Ti 1.89 -1.86 0.02", "Ti 1.93 3.90 -0.19"], "nearest_slab_atoms_ang": ["N -1.11 -2.12 -1.61", "N 0.57 -0.45 0.58", "Mo 3.60 2.58 -1.55", "Mo 0.36 2.52 -1.63", "Mo -2.61 -0.51 -1.54", "Mo 0.39 -0.57 -1.60", "Mo -2.68 -3.62 -1.54", "Mo -5.60 -0.51 -1.60", "Mo 3.45 -0.56 -1.67", "Mo -5.60 -3.54 -1.62", "Mo 3.45 5.50 -1.61", "Mo 0.39 5.53 -1.61", "Mo 0.46 -3.55 -1.60", "Mo 3.41 -3.54 -1.60", "Mo -2.58 2.47 -1.60", "Mo 1.97 4.00 -3.34", "Mo -4.12 -2.07 -3.36", "Mo 1.93 0.95 -3.33", "N -7.07 -2.06 -1.37", "N 1.95 6.96 -1.37", "N -4.11 -5.11 -1.29", "N -1.16 4.05 -1.40", "N 5.05 4.04 -1.29", "N -4.14 1.04 -1.42"]}}, "lone_adatom": {"binding_against_the_free_atom_eV": {"PBEsol": 5.14, "r²SCAN+rVV10": 4.23, "RPBE": 3.89}, "in_PBEsol": {"each_atom's_nearest_in_the_slab_ang": ["Mo 2.55, Mo 2.55, Mo 2.56, Mo 2.56"], "heights_over_the_clean_slab's_highest_atom_but_H_ang": [1.13], "largest_move_of_a_slab_atom_but_H_ang": 0.09, "bader_charge_e": 0.67, "atoms'_Hirshfeld_moments_muB": [0.0], "moment_of_the_cell_muB": 0.0, "work_function_eV": 3.75}}, "free_atom's_unpaired_electrons": {"PBEsol": 4.0, "r²SCAN+rVV10": 4.0, "RPBE": 3.7}, "bulk_metal_cohesive_energy_eV": {"PBEsol": 5.82, "r²SCAN+rVV10": 4.88, "RPBE": 4.81}, "clean_slab_in_PBEsol": {"work_function_eV": 3.91}, "other_runs": "Those of the lone adatom, the clean slab and the other references are in this pair's record of two atoms, and each smaller cluster's in its own.", "notes_on_the_results": {"doubts": ["With 2, 4, 5 and 6 Ti a reacted structure lies lower in PBEsol, so the intact ones that the energies use are only metastable.", "The clean slab is magnetic in r²SCAN+rVV10, which may be an artefact, and the energies there include whatever of that magnetism the metal quenches."]}, "run_times": ["relaxations with a learned potential, and not DFT, 5 runs (102 atoms): 2 to 17 s each on one shared H100.", "search for a cluster's structures on the learned potential PET-MAD-S v1.6.0 (102 atoms): 490 s on 8 vCPUs (Intel Xeon).", "search for a cluster's structures on the learned potential PET-OMat-S v1.0.0 (102 atoms): 745 s on 8 vCPUs (AMD EPYC).", "PBEsol points of a first look at a cluster, in the DFT code, 11 runs (102 atoms): 137 to 512 s each on 16 vCPUs (AMD EPYC, AMD EPYC 9755, Intel Xeon, Intel Xeon 6975P-C).", "PBEsol points of a first look at a cluster (first steps chosen on PET-MAD-S v1.6.0, corrected to them), in the DFT code, 7 runs (102 atoms): 222 to 771 s each on 16 vCPUs (AMD EPYC, AMD EPYC 9755, Intel Xeon).", "PBEsol points of a first look at a cluster (first steps chosen on PET-OMat-S v1.0.0, corrected to them), in the DFT code, 8 runs (102 atoms): 198 to 502 s each on 16 vCPUs (AMD EPYC, AMD EPYC 9755, Intel Xeon, Intel Xeon 6975P-C).", "PBEsol points that relax a cluster (first steps chosen on PET-OMat-S v1.0.0, corrected to them), in the DFT code (102 atoms): 248 s on 16 vCPUs (AMD EPYC).", "PBEsol points that relax a cluster, in the DFT code, 2 runs (102 atoms): 341 to 635 s each on 16 vCPUs (Intel Xeon, Intel Xeon Platinum 8488C).", "PBEsol points that relax a cluster (first steps chosen on PET-MAD-S v1.6.0, corrected to them), in the DFT code (102 atoms): 417 s on 8 vCPUs (AMD EPYC 9755).", "PBEsol points that relax a cluster (first steps chosen on PET-OMat-S v1.0.0, corrected to them), in the DFT code, 3 runs (102 atoms): 365 to 489 s each on 8 vCPUs (Intel Xeon).", "PBEsol points that relax a cluster, in the DFT code, 2 runs (102 atoms): 128 to 234 s each on 8 vCPUs (AMD EPYC).", "PBEsol points that relax a cluster, with the search for lower states (first steps chosen on PET-OMat-S v1.0.0, corrected to them), in the DFT code, 3 runs (102 atoms): 338 to 2,449 s each on 32 vCPUs (AMD EPYC, AMD EPYC 9755).", "PBEsol points that relax a cluster, with the search for lower states, in the DFT code (102 atoms): 456 s on 32 vCPUs (AMD EPYC).", "r²SCAN+rVV10 points that relax a cluster, with the search for lower states (first steps chosen on PET-OMat-S v1.0.0, corrected to them), in the DFT code, 2 runs (102 atoms): 2,072 to 2,229 s each on 32 vCPUs (AMD EPYC, Intel Xeon).", "RPBE points that relax a cluster, with the search for lower states (first steps chosen on PET-OMat-S v1.0.0, corrected to them), in the DFT code, 2 runs (102 atoms): 3,311 to 3,569 s each on 32 vCPUs (AMD EPYC 9755, Intel Xeon).", "PBEsol single points of a cluster lifted off its slab, with the search for lower states, in the DFT code, 2 runs (6 atoms): 154 to 207 s each on 8 vCPUs (AMD EPYC 9755)."]}